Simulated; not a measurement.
{"property": "how strain changes a point defect's energies", "host": "anatase TiO2", "formula": "TiO2", "defect": "Al on a site of Ti paired with Y on a site of Ti", "symbol": "Al_Ti–Y_Ti", "method": "Plane-wave PAW DFT, in a supercell of 162 sites with one k-point away from Γ, Gaussian smearing of 0.01 eV and no symmetry, at 0 K and without vibrations, dispersion or spin–orbit coupling. Each charge starts from its own lowest site, structure and spin, which a search of many sites, rebonded shapes and random moves had found in r²SCAN and HSE06, without strain and with an older build. HSE06 relaxed the atoms to 0.005 eV/Å without strain, and to 0.01 at each strain of the series. DD-r²SCAN and r²SCAN each moved the atoms again, without strain. Each method has its own lattice and elastic constants, and its cutoff's middle is 510 eV in HSE06, 570 eV in DD-r²SCAN and 570 eV in r²SCAN. DD-r²SCAN is a dielectric-dependent global hybrid on r²SCAN, whose 16.6% of exact exchange is the inverse of r²SCAN's optical permittivity. Each relaxed cell was searched for lower electronic states. A strained one starts from the unstrained structure and magnetic order, so another form may come lower under strain. Dipoles come from the stress less the perfect supercell's, averaged over the defect's own symmetry. Charged formation energies have Kumagai and Oba's correction, with r²SCAN's static permittivity and its slope in the strain. Their dipoles take the band edge's own slope, in place of the program's estimated offset.", "known_error": "Against measurements, and as a share of their mean size, HSE06 missed the volumes of 12 dopants in Si, Ge, GaAs and diamond by 20% on average, the pressure shifts of 16 levels in Si, Ge, GaAs and InP by 19%, and the traceless dipoles of 6 defects in Si and diamond by 26%, with every clear sign right. Most of those levels' shifts are largely the band's own. No other host was checked, and so no oxide or nitride.", "definitions": "Strain and stress are positive in tension. The conventional cell's a lies along x and its b in the plane of x and y, and tensors are listed as xx, yy, zz, yz, xz and xy. The elastic dipole is minus the formation energy's slope in the strain, with the atoms' chemical potentials fixed. The relaxation volume is that energy's slope in the pressure, where 1 Å³ is 6.24 meV/GPa. It's the crystal's change of volume at a fixed number of sites. An atom's listed neighbours are only its nearest, and may leave out bonds that are over about a tenth longer. A charged defect's values depend on where its electrons go, and have the Fermi level tied to the valence band's top unless they name the conduction band. Where a strain splits either edge, dipoles and slopes take its mean, while the series takes the highest valence state and the lowest conduction one. Under biaxial strain the crystal is a film on the named plane with a free face, and under uniaxial stress a bar along the named direction with free sides, both by linear elasticity. Slopes are for the printed orientation under each equivalent plane or direction. The series takes at each sign the one that lowers the energy most, as if the defect could turn. Each charge is oriented and turned by itself, so the difference of two charges' printed slopes needn't be a level's. The values hold only for the printed form and its copies under the host's symmetry. Any form on an unlike site or along an unlike bond wasn't strained, though it can lie close in energy and have slopes of the other sign.", "notes": ["This host's static permittivity grows quickly under tension, and its inverse is extrapolated linearly, so charged states' values there are less sure.", "By the search it can also take the charge +1, at which it wasn't strained.", "At a biaxial strain of +1% in HSE06, the charge 0 may have changed its form, as an atom moved 0.43 Å and its energy is 25 meV lower than the stresses account for.", "At a biaxial strain of +2% in HSE06, the charge 0 may have changed its form, as an atom moved 0.48 Å."], "host_crystal": {"space_group": "I4_1/amd", "a_b_c_Å": {"HSE06": [3.759, 3.759, 9.586], "DD-r²SCAN": [3.758, 3.758, 9.541], "r²SCAN": [3.777, 3.777, 9.581]}, "volume_per_atom_Å3": {"HSE06": 11.29, "DD-r²SCAN": 11.23, "r²SCAN": 11.39}, "bulk_modulus_GPa": {"HSE06": 201, "DD-r²SCAN": 204, "r²SCAN": 189}, "elastic_constants_in_HSE06_GPa": {"C11": 371, "C12": 164, "C13": 159, "C33": 227, "C44": 53, "C66": 67}, "band_gap_eV": {"HSE06": 3.71, "DD-r²SCAN": 4.0, "r²SCAN": 2.52}, "gap_under_pressure_meV_per_GPa": {"HSE06": -1.3, "DD-r²SCAN": -1.5, "r²SCAN": -3.4}, "dipole_to_add_per_unit_charge_for_the_conduction_band_in_HSE06_eV": [3.4, 3.4, -2.6, 0.0, 0.0, 0.0]}, "states": [{"charge": 0, "net_spin_μB": 0, "structure_in_HSE06": {"point_group_within_0.1_Å": "m", "in_words": "One Al has 5 O at 1.77 to 1.87 Å, and lies 0.39 Å from a site of Ti, which in the perfect crystal has 6 neighbours at a mean 1.94 Å. One Y has 5 O at 2.11 to 2.26 Å and 1 O at 2.50 Å, and lies 0.26 Å from a site of Ti, which in the perfect crystal has 6 neighbours at a mean 1.94 Å. One O lies between the sites, with 1 O at 1.46 Å, 1 Al at 1.85 Å and 1 Ti at 2.12 Å. A site of O, which in the perfect crystal has 3 neighbours at a mean 1.94 Å, is empty, with 1 Y at 1.68 Å, 1 Al at 2.25 Å and 1 Ti at 2.43 Å from its middle. The host's other largest moves are Ti by 0.47 Å.", "nearest_atoms_Å": ["Al 1.83 0.00 -0.57", "O 0.41 0.00 0.63", "Y -1.95 0.00 -0.18", "O 1.32 0.00 1.77", "O 3.44 0.00 0.18", "O 1.56 0.00 -2.34", "O 1.64 -1.85 -0.75", "O 1.64 1.85 -0.77", "O -2.10 2.01 -0.82", "O -2.08 -2.01 -0.81", "Ti -0.43 0.00 2.57", "O -2.16 -0.01 1.97", "O -4.08 -0.01 0.25", "O -2.15 0.00 -2.44"]}, "Bader_charges_and_volumes_in_HSE06": "Al +2.59 e and 3.3 Å³; Y +2.27 e and 12.7 Å³; O -0.85 e and 13.0 Å³; the perfect host's O -1.23 e and 13.6 Å³; the perfect host's Ti +2.45 e and 6.8 Å³", "elastic_dipole_eV": {"HSE06": [12.5, 19.1, 21.3, 0.0, -1.2, 0.0], "DD-r²SCAN": [11.6, 18.7, 21.0, 0.0, -1.1, 0.0], "r²SCAN": [10.9, 17.8, 19.3, 0.0, -1.2, 0.0]}, "relaxation_volume_Å3": {"HSE06": 15.3, "DD-r²SCAN": 14.8, "r²SCAN": 14.9}, "slopes_of_the_formation_energy": {"meV_per_%_of_biaxial_strain": {"(0 0 1)": {"HSE06": -19, "DD-r²SCAN": -10, "r²SCAN": -6}}, "meV_per_%_of_strain_under_uniaxial_stress": {"[1 0 0]": {"HSE06": 32, "DD-r²SCAN": 39, "r²SCAN": 39}, "[0 1 0]": {"HSE06": -47, "DD-r²SCAN": -47, "r²SCAN": -43}}}}, {"charge": -2, "net_spin_μB": 0, "structure_in_HSE06": {"point_group_within_0.1_Å": "m", "in_words": "One Al has 6 O at 1.86 to 1.95 Å, and lies on a site of Ti, which in the perfect crystal has 6 neighbours at a mean 1.94 Å. One Y has 6 O at 2.10 to 2.24 Å and 1 Ti at 3.05 Å, and lies on a site of Ti, which in the perfect crystal has 6 neighbours at a mean 1.94 Å.", "nearest_atoms_Å": ["Al 0.00 0.95 1.23", "Y 0.00 -0.94 -1.23", "O -0.01 1.07 -0.62", "O 1.87 0.91 1.55", "O 0.00 0.93 3.12", "O -1.87 0.91 1.55", "O 0.00 2.83 0.88", "O -0.01 -0.99 1.01", "O 2.04 -1.00 -1.83", "O -2.04 -1.01 -1.83", "O -0.01 -3.01 -0.68", "O -0.01 -0.99 -3.47", "Ti -0.01 -2.77 1.22"]}, "Bader_charges_and_volumes_in_HSE06": "Al +2.60 e and 3.2 Å³; Y +2.25 e and 11.7 Å³", "elastic_dipole_eV": {"HSE06": [19.5, 20.4, 13.3, 0.2, 0.0, 0.0], "DD-r²SCAN": [19.3, 20.1, 13.2, 0.2, 0.0, 0.0], "r²SCAN": [18.1, 18.9, 11.9, 0.2, 0.0, 0.0]}, "relaxation_volume_Å3": {"HSE06": 12.7, "DD-r²SCAN": 12.3, "r²SCAN": 12.0}, "relaxation_volume_with_the_Fermi_level_at_the_conduction_band_Å3": {"HSE06": 13.1, "DD-r²SCAN": 12.8, "r²SCAN": 13.1}, "slopes_of_the_formation_energy": {"meV_per_%_of_biaxial_strain": {"(0 0 1)": {"HSE06": -212, "DD-r²SCAN": -209, "r²SCAN": -196}}, "meV_per_%_of_strain_under_uniaxial_stress": {"[1 0 0]": {"HSE06": -79, "DD-r²SCAN": -79, "r²SCAN": -75}, "[0 1 0]": {"HSE06": -89, "DD-r²SCAN": -88, "r²SCAN": -84}}}}], "levels": [{"transition": "(0/-2)", "notes": ["These charges' lowest forms are different centres, on unlike sites, along unlike axes or with their parts exchanged. So this level and its shifts hold only if the defect can move from one to the other."], "above_the_valence_band_eV": {"HSE06": 1.29, "DD-r²SCAN": 1.34, "r²SCAN": 0.45}, "growth_of_its_distance_from_the_valence_band_meV_per_GPa": {"HSE06": -8, "DD-r²SCAN": -8, "r²SCAN": -9}, "growth_of_its_distance_from_the_conduction_band_meV_per_GPa": {"HSE06": 7, "DD-r²SCAN": 6, "r²SCAN": 6}}], "agreement_of_the_methods": "Each of the defect's volumes and slopes has 3 methods. Of the 11 that aren't close to zero, they agree on every sign, and their range is a median 8% of the largest size. They agree on the order of the charges' volumes.", "series_in_HSE06": {"hydrostatic_pressure": {"volume_change_%": [-1.5, 0.0, 1.5], "pressure_GPa": [3.09, 0.0, -2.93], "band_gap_eV": [3.703, 3.708, 3.711], "charge_0": {"change_in_formation_energy_meV": [282, 0, -294], "mean_distance_from_Al_to_its_5_nearest_O_Å": [1.824, 1.833, 1.841], "mean_distance_from_Y_to_its_5_nearest_O_Å": [2.16, 2.166, 2.172]}, "charge_-2": {"change_in_formation_energy_meV": [240, 0, -246], "mean_distance_from_Al_to_its_6_nearest_O_Å": [1.89, 1.9, 1.909], "mean_distance_from_Y_to_its_6_nearest_O_Å": [2.151, 2.162, 2.173]}, "(0/-2)_between_different_centres_above_the_valence_band_eV": [1.269, 1.29, 1.314]}, "biaxial_strain_on_(0 0 1)": {"strain_%": [-2.0, -1.0, 0.0, 1.0, 2.0], "stress_GPa": [-6.25, -3.12, 0.0, 3.17, 6.36], "volume_change_per_unit_strain": 0.6, "band_gap_eV": [3.934, 3.819, 3.708, 3.61, 3.522], "rise_of_the_valence_top_beyond_its_mean_slope_meV": [-16, -7, 0, -5, -17], "charge_0": {"change_in_formation_energy_meV": [5, 10, 0, -97, -233], "mean_distance_from_Al_to_its_5_nearest_O_Å": [1.819, 1.825, 1.833, 1.875, 1.888], "mean_distance_from_Y_to_its_5_nearest_O_Å": [2.163, 2.164, 2.166, 2.166, 2.169]}, "charge_-2": {"change_in_formation_energy_meV": [449, 223, 0, -204, -407], "mean_distance_from_Al_to_its_6_nearest_O_Å": [1.885, 1.892, 1.9, 1.908, 1.916], "mean_distance_from_Y_to_its_6_nearest_O_Å": [2.153, 2.157, 2.162, 2.167, 2.173]}, "(0/-2)_between_different_centres_above_the_valence_band_eV": [1.512, 1.397, 1.29, 1.237, 1.203]}, "uniaxial_stress_along_[1 0 0]_unless_another_is_named": {"strain_%": [-1.0, 0.0, 1.0], "stress_GPa": [-2.52, 0.0, 2.47], "volume_change_per_unit_strain": 0.24, "band_gap_eV": [3.755, 3.708, 3.671], "rise_of_the_valence_top_beyond_its_mean_slope_meV": [-5, 0, -3], "charge_0": {"direction": ["[1 0 0]", null, "[0 1 0]"], "change_in_formation_energy_meV": [-36, 0, -43], "mean_distance_from_Al_to_its_5_nearest_O_Å": [1.83, 1.833, 1.836], "mean_distance_from_Y_to_its_5_nearest_O_Å": [2.167, 2.166, 2.169]}, "charge_-2": {"direction": ["[1 0 0]", null, "[0 1 0]"], "change_in_formation_energy_meV": [91, 0, -82], "mean_distance_from_Al_to_its_6_nearest_O_Å": [1.897, 1.9, 1.904], "mean_distance_from_Y_to_its_6_nearest_O_Å": [2.16, 2.162, 2.164]}, "(0/-2)_between_different_centres_above_the_valence_band_eV": [1.354, 1.29, 1.271]}}, "run_times": ["HSE06 relaxation and search for lower states of the perfect supercell, in the DFT code (162 atoms): 39 s on one H200.", "HSE06 relaxation and search for lower states, in the DFT code, 3 runs (162 atoms): 39 to 44 s each on one H100.", "HSE06 relaxations and searches for lower states under strain of the perfect supercell, in the DFT code, 3 runs (162 atoms): 61 to 113 s each on one H200.", "HSE06 relaxations and searches for lower states under strain of the perfect supercell, in the DFT code (162 atoms): 71 s on one H100.", "HSE06 relaxations and searches for lower states under strain, in the DFT code, 2 runs (162 atoms): 255 to 312 s each on one H100.", "DD-r²SCAN relaxation and search for lower states of the perfect supercell, in the DFT code (162 atoms): 51 s on one H200.", "DD-r²SCAN relaxation and search for lower states, in the DFT code, 2 runs (162 atoms): 50 to 61 s each on one H100.", "r²SCAN relaxation and search for lower states of the perfect supercell, in the DFT code (162 atoms): 199 s on 8 vCPUs (AMD EPYC).", "r²SCAN relaxation and search for lower states, in the DFT code, 2 runs (162 atoms): 234 to 416 s each on 8 vCPUs (AMD EPYC)."]}